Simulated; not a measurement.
{"series": "The size of an interstitial Au in crystals with a gap, at the charge +2", "what_changes": "the host", "about": "These values are gathered from the members' own records, and the series may have further members that aren't given here. A pair of members is compared in the methods that have both. The methods disagree on it if two put it in opposite orders, each by more than any stated margin, and it's otherwise too close to tell if one is within that margin. Signs are counted likewise. A percentage is null where the mean size is within the margin. Agreement between methods doesn't show that they're right.", "quantities": [{"quantity": "the relaxation volume with the Fermi level tied to the conduction band's edge, in Å³", "methods_and_checks": ["Plane-wave PAW DFT, from supercells' stresses, with each method on its own lattice. Against measurements, and as a share of their mean size, HSE06 missed the volumes of 12 dopants in Si, Ge, GaAs and diamond by 20% on average, the pressure shifts of 16 levels in Si, Ge, GaAs and InP by 19%, and the traceless dipoles of 6 defects in Si and diamond by 26%, with every clear sign right. Most of those levels' shifts are largely the band's own. No other host was checked, and so no oxide or nitride."], "members": [{"member": "4H-SiC", "note": "At the charge +2 the added Au has taken a site of Si, and the atom between the sites is the Si that it ousted."}, {"member": "wurtzite GaN", "HSE06": 37.2, "DD-r²SCAN": 36.5, "r²SCAN": 36.9}, {"member": "α-quartz", "note": "This volume may depend on the supercell. The stress and the energies under pressure disagree on this volume."}]}]}